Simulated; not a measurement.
{"formula": "YRu6P4", "space_group": "P-6m2", "property": "plasma frequency and Fermi velocity", "method": {"name": "r²SCAN", "program": "The DFT code and BoltzTraP2 26.3.1", "known_error": "In our tests on 28 metals, its plasma frequencies missed the measured ones by 13% in the median and were mostly too high, most of all in the magnets Fe and FeSn, at 1.7 and 2.6 times the measured."}, "notes": ["BoltzTraP2 interpolated the bands from 140 irreducible k-points. The sums over the Fermi surface are at 300 K, without spin–orbit coupling. The plasma frequency is Drude's, unscreened. All electrons are taken to have one mean free path λ, which isn't calculated. Correlations that make electrons heavier are left out."], "structure": {"cell": {"a": 6.899, "c": 3.718}, "sites": [["Y", "1a", 0, 0, 0], ["Ru", "3j", 0.5351, 0.4649, 0], ["Ru", "3k", 0.1995, 0.8005, 0.5], ["P", "1c", "1/3", "2/3", 0], ["P", "3k", 0.8107, 0.1893, 0.5]], "relaxed_in": "r²SCAN", "starting_structure": "a guess, made by putting other elements into another crystal's structure, and relaxing or resizing it with learned potentials"}, "values": {"plasma_frequency_eV": 3.13, "rms_fermi_velocity_1e5_m_per_s": 3.71, "resistivity_times_mean_free_path_1e-16_ohm_m2": 20.1, "lowest_plasma_frequency_eV": 2.38, "highest_plasma_frequency_eV": 4.24, "resistivity_times_mean_free_path_along_best_axis_1e-16_ohm_m2": 10.6, "resistivity_times_mean_free_path_along_worst_axis_1e-16_ohm_m2": 36.3}, "ground_state": {"method": "r²SCAN", "program": "dft", "energy_above_hull_meV_per_atom": 5, "magnetic_order": "none"}, "notes_on_the_results": {"notes": ["The plasma frequency is 2.38 eV in the ab plane and 4.24 along c, with a root mean square of 3.13. On their own k-mesh, these sums have 0.38 states per eV and atom at the Fermi level.", "The resistivity times λ is 36.3 × 10⁻¹⁶ Ω m² in the ab plane and 10.6 along c, with a harmonic mean of 20.1."]}, "run_times": {"this_property": ["r²SCAN single point with band energies (11 atoms, 396 k-points, bands at 56 k-points): 20 s on 4 vCPUs (AMD EPYC).", "r²SCAN single point with band energies, 2 runs (11 atoms, 396 k-points): 12 s (bands at 140 k-points) and 24 s (bands at 320 k-points) on 16 vCPUs (AMD EPYC).", "BoltzTraP2, band interpolation and Boltzmann transport, 2 runs (11 atoms, 4 bands): 3 s (56 irreducible k-points) and 3 s (140 irreducible k-points) on 4 vCPUs (Intel Xeon).", "Together these used 11 vCPU-minutes."]}}